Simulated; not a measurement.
{"formula": "RaAl(BO3)F2", "space_group": "P-62c", "property": "Bader charges", "method": {"name": "r²SCAN, with Bader's analysis of the density", "program": "our DFT code", "known_error": "In our tests on over 100 crystals, our DFT code's and VASP's mean charges of an element differed by 0.01 e in the median, and by about 0.3 e at most, in perchlorates, where our DFT code's match a calculation with all the electrons."}, "notes": ["A Bader charge is not an oxidation state: in a salt it's usually smaller, and in an alloy it also counts how the atoms share the space.", "Our own script averages the atoms' charges, and gives any maximum of the density on a bond between two like atoms of a non-metal or metalloid to those atoms.", "The values leave out spin–orbit coupling.", "The remaining notes are on the crystal's structure and ground state.", "Nearly all the compounds of Ra from which the hull is built are copies of like elements' compounds, so a missing competing phase is likelier than usual.", "The gap in r²SCAN is typically 20 to 30% too narrow, by our tests."], "structure": {"cell": {"a": 4.945, "c": 9.661}, "sites": [["Ra", "2a", 0, 0, 0], ["Al", "2c", "1/3", "2/3", 0.25], ["B", "2d", "2/3", "1/3", 0.25], ["O", "6h", 0.3908, 0.054, 0.25], ["F", "4f", "1/3", "2/3", 0.059]], "relaxed_in": "r²SCAN", "starting_structure": "a guess, made by putting other elements into another crystal's structure, with its cell estimated from like compounds, by learned potentials and a fit to DFT's volumes"}, "values": {"mean_charges_e": {"Ra": 1.75, "Al": 2.6, "B": 2.42, "O": -1.66, "F": -0.9}, "mean_basin_volumes_Å3": {"Ra": 26.0, "Al": 3.3, "B": 1.5, "O": 14.7, "F": 13.7}}, "ground_state": {"method": "r²SCAN", "program": "our DFT code", "energy_above_hull_meV_per_atom": 0, "magnetic_order": "none"}, "run_times": {"this_property": ["Our DFT code, r²SCAN single point with Bader charges (16 atoms, 256 k-points): 29 s on 4 vCPUs (Intel Xeon)."]}}